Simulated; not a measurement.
{"subject": "Diffusion of N along the Σ5 (310)[001] symmetric tilt boundary of Ir (fcc)", "series": ["Solutes and the host's own atoms diffusing along the Σ5 (310)[001] symmetric tilt boundary of Ir (fcc), in which the moving element changes", "Diffusion of N along grain boundaries of Ir (fcc), in which the boundary changes", "Diffusion of N along the Σ5 (310)[001] symmetric tilt boundary of metals, in which the host changes"], "method": "Plane-wave PAW r²SCAN, at a cutoff of 570 eV, with no spin–orbit coupling, zero-point energy, tunnelling or entropy. The periodic cell has 176 sites and one defect, 9.8 Å from its images. Its size is fixed, as are the atoms at its second boundary, 13.8 Å away. The perfect crystal's cell has 108 sites, and meshes that are about as dense. A learned potential proposed the defect's forms and the hops between them, some of several atoms at once, within about 4.5 Å of the boundary. An optimiser of ours then relaxed on r²SCAN's forces the forms that might be lowest, and the forms and saddles of the lowest routes, aiming at 0.03 eV/Å, on 4 k-points and with a Gaussian smearing of 0.25 eV. Those runs had no spin. Hops in which atoms pass from site to site in a ring round the cell were left out. Each relaxed hop was traced from end to end, in steps that move no atom by more than about 1 Å, so a short one may have no points but its ends and its top. No frequencies were calculated. Each energy is a single point on 23 k-points, with a search for lower electronic states, extrapolated from a smearing of 0.15 eV. There the program solves a few k-points and interpolates to the rest, and the search's trials take a coarser mesh. The other methods are such single points on r²SCAN's deciding structures, on 23 k-points, scaled to their own volume of Ir: PBEsol (480 eV, lengths × 0.9959) and RPBE (480 eV, lengths × 1.011). Lengths, charges and moments are r²SCAN's. A route is a chain of hops that carries N on without end, at least partly along the named direction, and its migration barrier is its highest point over that defect's lowest form. Each activation energy counts from the lowest state in its own cell, so where the boundary binds the mover it can have a higher one than the crystal and still carry more. An activation energy adds the cost of forming that defect from the lowest state of N in the same cell, with the host's atoms taken from or given to the perfect crystal. N was made to travel only as an interstitial.", "known_errors": "In random cases without a gap, a second search, twice as hard and on another potential, changed the easiest direction's value by 0.03 eV on average (2% of the mean value), and by over 0.1 eV in 4 of 32, and the other direction's by 0.02 eV on average (1% of the mean value), and by over 0.1 eV in 3 of 32. In tests, mostly of metals' grain boundaries, a new search in a cell of about twice the area changed the easiest direction's value by 0.15 eV on average (8% of the mean value), and by over 0.1 eV in 7 of 12, and the other direction's by 0.13 eV on average (6% of the mean value), and by over 0.1 eV in 3 of 11. One ordered boundary or interface at 0 K isn't a real one, which is more disordered and has many routes.", "lab_check": "This sort missed its lab check, of activation energies in metals. Differences between guests in one metal were off by 0.41 eV, or 148% of their measured size. Differences between metals' self-diffusion were off by 0.50 eV, or 54% of their measured size. Most guests' measurements are of the triple product, which includes segregation, and were compared with the route's top over the guest in the perfect crystal. The median of three of our higher-energy boundaries stood for a polycrystal. Each was taken in its easiest direction, though a real polycrystal needs the harder ones too.", "clean_boundary": {"method": "r²SCAN", "crystal": "fcc", "sigma": 5, "disorientation_deg": 36.87, "energy_J_m2": 1.66, "excess_volume_A": 0.41, "work_of_separation_J_m2": 5.01, "roomiest_hole_radius_A": 2.13, "roomiest_hole_radius_in_the_bulk_A": 1.92, "repeat_in_coincidence_cells": 1, "found_by": "A search of 1,660 trials on interatomic potentials, ranked by the learned PET-MAD, varied the grains' slide, the boundary's number of atoms and its repeat, at the crystal's composition. r²SCAN relaxed the lowest candidates, and this is the lowest of those that ended soundly, or the simplest that ties with it."}, "in_the_perfect_crystal": [{"defect": "N on a site", "searched": {"PET-MAD": {"starts": 5, "forms": 1}, "r²SCAN": {"forms": 1}}, "forms": [{"form": "A", "N": {"neighbours_A": {"Ir": [1.96, 1.96, 1.96]}, "next_atom_beyond_those_A": 2.94, "Voronoi_volume_A3": 13.2, "from_the_nearest_Ir_site_A": 1.08, "Bader_charge_e": -0.76}, "over_the_lowest_form_eV": {"r²SCAN": 0.0}}], "lowest_form_over_the_lowest_state_of_N_here_eV": {"r²SCAN": 0.93, "PBEsol": 0.96, "RPBE": 0.81}}, {"defect": "N as an interstitial", "searched": {"PET-MAD": {"starts": 23, "forms": 2, "paths": 8}, "r²SCAN": {"forms": 2, "paths": 1}}, "forms": [{"form": "A", "N": {"neighbours_A": {"Ir": [1.9, 1.9, 1.9, 1.9]}, "next_atom_beyond_those_A": 3.2, "Voronoi_volume_A3": 10.3, "Bader_charge_e": -0.93}, "over_the_lowest_form_eV": {"r²SCAN": 0.0}}, {"form": "B", "N": {"neighbours_A": {"Ir": [2.04, 2.04, 2.04, 2.04, 2.04, 2.04]}, "next_atom_beyond_those_A": 3.37, "Voronoi_volume_A3": 8.5, "Bader_charge_e": -1.0}, "over_the_lowest_form_eV": {"r²SCAN": 1.35}}], "lowest_form_over_the_lowest_state_of_N_here_eV": {"r²SCAN": 0.0, "PBEsol": 0.0, "RPBE": 0.0}, "main_hops": [{"hop": 1, "between_forms": ["A", "B"], "atoms_that_move_A": [["N", 1.67]], "N_at_the_top": {"neighbours_A": {"Ir": [1.84, 1.84, 1.89]}, "next_atom_beyond_those_A": 2.37, "Voronoi_volume_A3": 9.4, "Bader_charge_e": -0.89}, "top_over_its_two_ends_eV": {"r²SCAN": [2.26, 0.91]}, "top_over_the_lowest_form_eV": {"r²SCAN": 2.26}}], "lowest_route_in_any_direction": {"hops_in_a_repeat": 2, "repeat_A": 2.72, "highest_hop": 1, "migration_barrier_eV": {"r²SCAN": 2.26, "PBEsol": 2.1, "RPBE": 2.01}}}], "at_the_boundary": [{"defect": "N on a site", "searched": {"PET-MAD": {"starts": 23, "forms": 7}, "r²SCAN": {"forms": 1}}, "forms": [{"form": "A", "N": {"height_A": 0.61, "neighbours_A": {"Ir": [1.94, 2.0, 2.02, 2.11]}, "next_atom_beyond_those_A": 2.91, "Voronoi_volume_A3": 13.1, "from_the_nearest_Ir_site_A": 1.7, "Bader_charge_e": -0.87}, "over_the_lowest_form_eV": {"r²SCAN": 0.0}}], "lowest_form_over_the_lowest_state_of_N_here_eV": {"r²SCAN": 0.88, "PBEsol": 1.01, "RPBE": 0.81}}, {"defect": "N as an interstitial", "searched": {"PET-MAD": {"starts": 69, "forms": 22, "paths": 653}, "r²SCAN": {"forms": 7, "paths": 8, "further_tops_looked_at": 23}}, "forms": [{"form": "A", "N": {"height_A": 0.3, "neighbours_A": {"Ir": [1.93, 1.97, 1.99, 1.99]}, "next_atom_beyond_those_A": 2.87, "Voronoi_volume_A3": 10.7, "Bader_charge_e": -0.88}, "over_the_lowest_form_eV": {"r²SCAN": 0.0}}, {"form": "B", "N": {"height_A": 0.5, "neighbours_A": {"Ir": [2.03, 2.03, 2.04, 2.04, 2.05]}, "next_atom_beyond_those_A": 3.13, "Voronoi_volume_A3": 10.6, "Bader_charge_e": -0.93}, "over_the_lowest_form_eV": {"r²SCAN": 0.21}}, {"form": "C", "N": {"height_A": 0.11, "neighbours_A": {"Ir": [1.92, 1.94, 1.96, 1.99]}, "next_atom_beyond_those_A": 2.87, "Voronoi_volume_A3": 11.1, "Bader_charge_e": -0.89}, "over_the_lowest_form_eV": {"r²SCAN": 0.23}}, {"form": "D", "N": {"height_A": 0.79, "neighbours_A": {"Ir": [1.95, 1.96, 1.97, 1.97]}, "next_atom_beyond_those_A": 2.77, "Voronoi_volume_A3": 10.9, "Bader_charge_e": -0.9}, "over_the_lowest_form_eV": {"r²SCAN": 0.33}}], "lowest_form_over_the_lowest_state_of_N_here_eV": {"r²SCAN": 0.0, "PBEsol": 0.0, "RPBE": 0.0}, "main_hops": [{"hop": 1, "between_forms": ["A", "C"], "atoms_that_move_A": [["N", 0.94]], "N_at_the_top": {"height_A": 0.18, "neighbours_A": {"Ir": [1.91, 1.91, 1.94]}, "next_atom_beyond_those_A": 2.38, "Voronoi_volume_A3": 11.2, "Bader_charge_e": -0.87}, "top_over_its_two_ends_eV": {"r²SCAN": [0.54, 0.31]}, "top_over_the_lowest_form_eV": {"r²SCAN": 0.54}}, {"hop": 2, "between_forms": ["A", "D"], "atoms_that_move_A": [["N", 1.39]], "N_at_the_top": {"height_A": 0.44, "neighbours_A": {"Ir": [1.95, 1.95, 1.97, 2.27, 2.29]}, "next_atom_beyond_those_A": 3.05, "Voronoi_volume_A3": 11.1, "Bader_charge_e": -0.92}, "top_over_its_two_ends_eV": {"r²SCAN": [0.63, 0.3]}, "top_over_the_lowest_form_eV": {"r²SCAN": 0.63}}, {"hop": 3, "between_forms": ["A", "A"], "atoms_that_move_A": [["N", 1.32]], "N_at_the_top": {"height_A": 0.74, "neighbours_A": {"Ir": [2.0, 2.01, 2.03, 2.23, 2.42]}, "next_atom_beyond_those_A": 2.57, "Voronoi_volume_A3": 10.3, "Bader_charge_e": -0.87}, "top_over_its_two_ends_eV": {"r²SCAN": [0.71, 0.71]}, "top_over_the_lowest_form_eV": {"r²SCAN": 0.71}}, {"hop": 4, "between_forms": ["B", "A"], "atoms_that_move_A": [["N", 1.15]], "N_at_the_top": {"height_A": 0.0, "neighbours_A": {"Ir": [1.94, 1.95, 1.96]}, "next_atom_beyond_those_A": 2.31, "Voronoi_volume_A3": 10.8, "Bader_charge_e": -0.89}, "top_over_its_two_ends_eV": {"r²SCAN": [0.52, 0.73]}, "top_over_the_lowest_form_eV": {"r²SCAN": 0.73}}, {"hop": 5, "between_forms": ["C", "C"], "atoms_that_move_A": [["N", 1.46]], "N_at_the_top": {"height_A": 0.04, "neighbours_A": {"Ir": [1.92, 1.93, 2.03, 2.21, 2.22]}, "next_atom_beyond_those_A": 2.9, "Voronoi_volume_A3": 10.6, "Bader_charge_e": -0.94}, "top_over_its_two_ends_eV": {"r²SCAN": [0.67, 0.67]}, "top_over_the_lowest_form_eV": {"r²SCAN": 0.89}}, {"hop": 6, "between_forms": ["B", "D"], "atoms_that_move_A": [["N", 1.5]], "N_at_the_top": {"height_A": 0.52, "neighbours_A": {"Ir": [1.85, 1.91, 1.92]}, "next_atom_beyond_those_A": 2.47, "Voronoi_volume_A3": 11.5, "Bader_charge_e": -0.86}, "top_over_its_two_ends_eV": {"r²SCAN": [0.8, 0.69]}, "top_over_the_lowest_form_eV": {"r²SCAN": 1.02}}], "lowest_route_along_[001]": {"hops_in_a_repeat": 4, "repeat_A": {"[001]": 3.84, "[1-30]": 0.0}, "highest_hop": 5, "migration_barrier_eV": {"r²SCAN": 0.89, "PBEsol": 0.88, "RPBE": 0.82}}, "lowest_route_along_[1-30]": {"hops_in_a_repeat": 6, "repeat_A": {"[001]": 0.0, "[1-30]": 6.08}, "highest_hop": 6, "migration_barrier_eV": {"r²SCAN": 1.02, "PBEsol": 0.99, "RPBE": 0.88}}}], "result": {"in the perfect crystal": {"carried_in_r²SCAN_by": "N as an interstitial", "activation_energy_eV": {"r²SCAN": 2.26, "PBEsol": 2.1, "RPBE": 2.01}}, "along [001]": {"carried_in_r²SCAN_by": "N as an interstitial", "activation_energy_eV": {"r²SCAN": 0.89, "PBEsol": 0.88, "RPBE": 0.82}}, "along [1-30]": {"carried_in_r²SCAN_by": "N as an interstitial", "activation_energy_eV": {"r²SCAN": 1.02, "PBEsol": 0.99, "RPBE": 0.88}}, "segregation_energy_eV_negative_if_bound": {"r²SCAN": -1.52, "PBEsol": -1.68, "RPBE": -1.42}, "easiest_top_over_the_lowest_state_in_the_perfect_crystal_eV": {"r²SCAN": -0.63, "PBEsol": -0.8, "RPBE": -0.6}, "easiest_direction_less_the_perfect_crystal_eV": {"r²SCAN": -1.37, "PBEsol": -1.23, "RPBE": -1.19}, "agreement": "The methods agree on the sign. In r²SCAN, PBEsol and RPBE the activation energy is lower along the boundary. They span 0.18 eV, or 13% of the largest.", "with_the_segregation_energy_counted": {"about": "That difference plus the segregation energy is the change in the activation energy of the flux of N, while it's dilute and in equilibrium with the perfect crystal. A strongly bound one soon fills its sites, and then gains less.", "easiest_direction_less_the_perfect_crystal_eV": {"r²SCAN": -2.89, "PBEsol": -2.91, "RPBE": -2.61}, "agreement": "The methods agree on the sign. In r²SCAN, PBEsol and RPBE that flux has a lower activation energy along the boundary. They span 0.30 eV, or 10% of the largest."}, "log10_rates": {"about": "The common logarithm of (kT/h) exp(−E/kT), per second, with that activation energy as E. The prefactor is assumed, and entropies and correlation are left out, so it may be off by a few powers of ten.", "at_100_C": {"easiest direction": {"r²SCAN": 0.9, "PBEsol": 1.0, "RPBE": 1.8, "spread": 0.9}, "perfect crystal": {"r²SCAN": -17.6, "PBEsol": -15.5, "RPBE": -14.3, "spread": 3.3}}, "at_400_C": {"easiest direction": {"r²SCAN": 6.5, "PBEsol": 6.6, "RPBE": 7.0, "spread": 0.5}, "perfect crystal": {"r²SCAN": -3.8, "PBEsol": -2.6, "RPBE": -1.9, "spread": 1.9}}}}, "structures": {"of": "N as an interstitial, at the boundary, relaxed in r²SCAN", "cell_A": [[7.69, 6.0794, 0.0], [-7.69, 6.0794, 0.0], [0.0, 0.0, 27.5599]], "boundary_at_z_A": 13.78, "symbols": "Ir Ir Ir Ir Ir Ir Ir Ir Ir Ir Ir Ir Ir Ir Ir Ir Ir Ir Ir Ir Ir Ir Ir Ir Ir Ir Ir Ir Ir Ir Ir Ir Ir Ir Ir Ir Ir Ir Ir Ir Ir Ir Ir Ir Ir Ir Ir Ir Ir Ir Ir Ir Ir Ir Ir Ir Ir Ir Ir Ir Ir Ir Ir Ir Ir Ir Ir Ir Ir Ir Ir Ir Ir Ir Ir Ir Ir Ir Ir Ir Ir Ir Ir Ir Ir Ir Ir Ir Ir Ir Ir Ir Ir Ir Ir Ir Ir Ir Ir Ir Ir Ir Ir Ir Ir Ir Ir Ir Ir Ir Ir Ir Ir Ir Ir Ir Ir Ir Ir Ir Ir Ir Ir Ir Ir Ir Ir Ir Ir Ir Ir Ir Ir Ir Ir Ir Ir Ir Ir Ir Ir Ir Ir Ir Ir Ir Ir Ir Ir Ir Ir Ir Ir Ir Ir Ir Ir Ir Ir Ir Ir Ir Ir Ir Ir Ir Ir Ir Ir Ir Ir Ir Ir Ir Ir Ir N", "lowest_form_A": [[-0.96, 8.61, 0.59], [-2.88, 6.67, 1.09], [-0.96, 10.94, 1.81], [-0.96, 7.9, 25.75], [-2.88, 9.71, 26.47], [-0.96, 11.64, 26.97], [2.88, 2.53, 0.59], [0.96, 0.59, 1.09], [2.88, 4.87, 1.81], [2.88, 1.83, 25.75], [0.96, 3.63, 26.47], [2.88, 5.57, 26.97], [2.88, 8.61, 0.59], [0.96, 6.67, 1.09], [2.88, 10.94, 1.81], [2.88, 7.9, 25.75], [0.96, 9.71, 26.47], [2.88, 11.64, 26.97], [6.73, 8.61, 0.59], [4.81, 6.67, 1.09], [6.73, 10.94, 1.81], [6.73, 7.9, 25.75], [4.81, 9.71, 26.47], [6.73, 11.64, 26.97], [-2.88, 9.09, 2.31], [-0.96, 7.29, 2.91], [-2.88, 11.52, 3.54], [-0.96, 9.7, 4.18], [-2.89, 7.89, 4.75], [-0.96, 12.13, 5.35], [-2.89, 10.31, 5.96], [-0.96, 8.47, 6.59], [-2.89, 6.67, 7.16], [-0.97, 10.9, 7.79], [-2.9, 9.09, 8.4], [-0.96, 7.25, 9.01], [-2.91, 11.51, 9.56], [-0.98, 9.7, 10.21], [-2.88, 7.85, 10.85], [-0.95, 6.04, 11.44], [-2.89, 10.29, 11.95], [-0.95, 8.47, 12.67], [-2.82, 6.55, 13.16], [-2.87, 9.66, 14.39], [-1.02, 11.55, 14.93], [-2.83, 7.33, 15.6], [-0.96, 9.16, 16.11], [-2.89, 10.96, 16.73], [-0.95, 6.74, 17.34], [-2.88, 8.56, 17.98], [-0.95, 10.37, 18.55], [-2.88, 6.11, 19.14], [-0.96, 7.93, 19.77], [-2.88, 9.76, 20.39], [-0.96, 11.56, 20.96], [-2.88, 7.32, 21.59], [-0.96, 9.13, 22.21], [-2.88, 10.96, 22.81], [-0.96, 6.69, 23.38], [-2.88, 8.5, 24.02], [-0.96, 10.35, 24.65], [-2.88, 12.14, 25.25], [0.96, 3.01, 2.31], [2.88, 1.21, 2.91], [0.96, 5.44, 3.54], [2.88, 3.62, 4.18], [0.96, 1.81, 4.75], [2.88, 6.05, 5.35], [0.96, 4.23, 5.97], [2.88, 2.39, 6.59], [0.96, 0.59, 7.17], [2.88, 4.83, 7.77], [0.96, 3.0, 8.41], [2.88, 1.18, 9.02], [0.97, 5.43, 9.57], [2.89, 3.62, 10.25], [0.97, 1.77, 10.86], [2.89, -0.06, 11.41], [0.95, 4.2, 11.94], [2.94, 2.43, 12.75], [0.74, 0.25, 13.21], [0.94, 3.7, 14.37], [2.89, 5.54, 14.89], [0.95, 1.35, 15.56], [2.89, 3.15, 16.15], [0.95, 4.9, 16.73], [2.9, 0.68, 17.34], [0.96, 2.47, 17.97], [2.87, 4.28, 18.57], [0.96, 0.04, 19.14], [2.88, 1.85, 19.77], [0.96, 3.68, 20.4], [2.88, 5.48, 20.97], [0.96, 1.24, 21.59], [2.88, 3.05, 22.21], [0.96, 4.88, 22.82], [2.88, 0.61, 23.38], [0.96, 2.42, 24.02], [2.89, 4.27, 24.65], [0.96, 6.06, 25.25], [0.96, 9.09, 2.31], [2.88, 7.29, 2.91], [0.96, 11.52, 3.54], [2.88, 9.7, 4.18], [0.96, 7.89, 4.75], [2.88, 12.13, 5.35], [0.96, 10.31, 5.97], [2.88, 8.47, 6.59], [0.96, 6.67, 7.17], [2.88, 10.9, 7.79], [0.96, 9.09, 8.41], [2.88, 7.25, 9.01], [0.96, 11.52, 9.58], [2.89, 9.7, 10.22], [0.96, 7.83, 10.85], [2.88, 6.05, 11.45], [0.95, 10.23, 11.9], [2.88, 8.48, 12.69], [0.96, 6.54, 13.19], [0.95, 9.66, 14.36], [2.97, 11.62, 14.84], [0.97, 7.33, 15.59], [2.87, 9.16, 16.11], [0.97, 10.98, 16.71], [2.88, 6.72, 17.34], [0.97, 8.56, 17.97], [2.88, 10.36, 18.54], [0.95, 6.12, 19.16], [2.88, 7.93, 19.77], [0.96, 9.76, 20.39], [2.88, 11.56, 20.96], [0.96, 7.32, 21.59], [2.88, 9.13, 22.21], [0.96, 10.96, 22.81], [2.88, 6.69, 23.38], [0.96, 8.5, 24.03], [2.88, 10.35, 24.65], [0.96, 12.14, 25.25], [4.81, 9.09, 2.31], [6.73, 7.3, 2.91], [4.8, 11.52, 3.54], [6.73, 9.7, 4.18], [4.81, 7.89, 4.75], [6.73, 12.13, 5.35], [4.8, 10.31, 5.97], [6.73, 8.47, 6.59], [4.8, 6.67, 7.16], [6.72, 10.9, 7.8], [4.81, 9.09, 8.4], [6.72, 7.26, 9.0], [4.8, 11.52, 9.58], [6.73, 9.69, 10.23], [4.8, 7.85, 10.86], [6.68, 6.05, 11.38], [4.81, 10.28, 11.96], [6.73, 8.47, 12.7], [4.8, 6.56, 13.19], [4.8, 9.65, 14.37], [6.72, 11.6, 14.9], [4.8, 7.32, 15.59], [6.72, 9.18, 16.11], [4.79, 10.96, 16.7], [6.72, 6.74, 17.33], [4.8, 8.55, 17.97], [6.72, 10.36, 18.55], [4.79, 6.11, 19.17], [6.73, 7.92, 19.76], [4.8, 9.76, 20.39], [6.72, 11.56, 20.96], [4.8, 7.32, 21.59], [6.73, 9.13, 22.21], [4.8, 10.96, 22.81], [6.73, 6.69, 23.38], [4.81, 8.5, 24.03], [6.73, 10.35, 24.65], [4.81, 12.14, 25.25], [2.22, 1.14, 14.08]], "top_of_the_easiest_route_A": [[-0.96, 8.61, 0.59], [-2.88, 6.67, 1.09], [-0.96, 10.94, 1.81], [-0.96, 7.9, 25.75], [-2.88, 9.71, 26.47], [-0.96, 11.64, 26.97], [2.88, 2.53, 0.59], [0.96, 0.59, 1.09], [2.88, 4.87, 1.81], [2.88, 1.83, 25.75], [0.96, 3.63, 26.47], [2.88, 5.57, 26.97], [2.88, 8.61, 0.59], [0.96, 6.67, 1.09], [2.88, 10.94, 1.81], [2.88, 7.9, 25.75], [0.96, 9.71, 26.47], [2.88, 11.64, 26.97], [6.73, 8.61, 0.59], [4.81, 6.67, 1.09], [6.73, 10.94, 1.81], [6.73, 7.9, 25.75], [4.81, 9.71, 26.47], [6.73, 11.64, 26.97], [-2.88, 9.1, 2.31], [-0.96, 7.31, 2.91], [-2.88, 11.54, 3.53], [-0.96, 9.73, 4.18], [-2.88, 7.92, 4.75], [-0.96, 12.17, 5.35], [-2.88, 10.36, 5.97], [-0.96, 8.52, 6.59], [-2.88, 6.73, 7.16], [-0.96, 10.97, 7.79], [-2.88, 9.15, 8.4], [-0.95, 7.33, 8.99], [-2.89, 11.6, 9.59], [-0.97, 9.79, 10.22], [-2.88, 7.93, 10.84], [-0.97, 6.16, 11.42], [-2.9, 10.37, 11.97], [-1.01, 8.6, 12.65], [-2.89, 6.61, 13.18], [-2.9, 9.6, 14.38], [-0.96, 11.5, 14.87], [-2.87, 7.24, 15.59], [-0.98, 9.1, 16.12], [-2.92, 10.9, 16.68], [-0.97, 6.67, 17.36], [-2.88, 8.48, 17.98], [-0.97, 10.3, 18.55], [-2.88, 6.04, 19.16], [-0.97, 7.86, 19.78], [-2.88, 9.71, 20.4], [-0.96, 11.51, 20.97], [-2.88, 7.27, 21.6], [-0.96, 9.09, 22.21], [-2.88, 10.92, 22.81], [-0.96, 6.66, 23.38], [-2.88, 8.48, 24.02], [-0.96, 10.33, 24.65], [-2.88, 12.13, 25.25], [0.96, 3.02, 2.31], [2.88, 1.23, 2.91], [0.96, 5.46, 3.53], [2.88, 3.65, 4.18], [0.96, 1.84, 4.75], [2.88, 6.09, 5.35], [0.96, 4.28, 5.97], [2.88, 2.44, 6.59], [0.96, 0.64, 7.16], [2.88, 4.89, 7.79], [0.96, 3.07, 8.41], [2.88, 1.24, 9.01], [0.96, 5.51, 9.59], [2.9, 3.7, 10.22], [0.96, 1.87, 10.85], [2.87, 0.04, 11.45], [0.96, 4.3, 11.94], [2.93, 2.43, 12.64], [0.96, 0.57, 13.21], [0.97, 3.2, 14.29], [2.85, 5.47, 14.89], [0.96, 1.1, 15.69], [2.89, 2.97, 16.15], [0.96, 4.8, 16.77], [2.9, 0.56, 17.35], [0.96, 2.39, 17.99], [2.88, 4.21, 18.55], [0.96, -0.04, 19.16], [2.89, 1.78, 19.78], [0.96, 3.62, 20.4], [2.88, 5.42, 20.97], [0.96, 1.19, 21.6], [2.88, 3.01, 22.21], [0.96, 4.84, 22.82], [2.88, 0.58, 23.38], [0.96, 2.4, 24.02], [2.88, 4.25, 24.65], [0.96, 6.05, 25.25], [0.96, 9.1, 2.31], [2.89, 7.31, 2.91], [0.96, 11.54, 3.53], [2.88, 9.73, 4.18], [0.96, 7.92, 4.74], [2.88, 12.17, 5.35], [0.96, 10.36, 5.96], [2.88, 8.52, 6.59], [0.96, 6.72, 7.15], [2.88, 10.97, 7.79], [0.96, 9.17, 8.39], [2.87, 7.33, 8.99], [0.96, 11.61, 9.59], [2.88, 9.79, 10.22], [0.96, 7.96, 10.81], [2.88, 6.16, 11.42], [0.96, 10.38, 11.97], [2.93, 8.6, 12.65], [0.96, 6.89, 13.19], [0.96, 9.55, 14.36], [2.87, 11.5, 14.87], [0.96, 7.28, 15.69], [2.9, 9.1, 16.12], [0.96, 10.84, 16.71], [2.89, 6.67, 17.36], [0.96, 8.49, 18.01], [2.89, 10.3, 18.55], [0.96, 6.04, 19.16], [2.89, 7.86, 19.78], [0.96, 9.71, 20.4], [2.88, 11.51, 20.97], [0.96, 7.27, 21.59], [2.88, 9.09, 22.21], [0.96, 10.93, 22.82], [2.88, 6.66, 23.38], [0.96, 8.48, 24.03], [2.88, 10.33, 24.65], [0.96, 12.13, 25.25], [4.81, 9.1, 2.31], [6.73, 7.31, 2.91], [4.8, 11.54, 3.53], [6.73, 9.73, 4.18], [4.8, 7.92, 4.75], [6.73, 12.17, 5.35], [4.8, 10.36, 5.97], [6.73, 8.52, 6.59], [4.8, 6.73, 7.16], [6.73, 10.97, 7.79], [4.8, 9.16, 8.4], [6.73, 7.32, 9.01], [4.81, 11.6, 9.59], [6.71, 9.78, 10.22], [4.8, 7.93, 10.84], [6.73, 6.12, 11.45], [4.82, 10.37, 11.97], [6.67, 8.51, 12.64], [4.8, 6.61, 13.18], [4.82, 9.6, 14.38], [6.75, 11.55, 14.9], [4.78, 7.24, 15.59], [6.72, 9.05, 16.15], [4.83, 10.9, 16.68], [6.71, 6.64, 17.35], [4.8, 8.48, 17.98], [6.72, 10.29, 18.55], [4.8, 6.04, 19.16], [6.72, 7.86, 19.77], [4.8, 9.71, 20.4], [6.73, 11.5, 20.97], [4.8, 7.27, 21.6], [6.73, 9.09, 22.21], [4.81, 10.92, 22.81], [6.73, 6.66, 23.38], [4.8, 8.48, 24.02], [6.73, 10.33, 24.65], [4.81, 12.13, 25.25], [0.96, 5.07, 13.82]]}, "run_times": ["search for forms and paths on the learned potential PET-MAD, 16 runs (108 to 177 atoms): 2 to 4,227 s each on 8 vCPUs (AMD EPYC, Intel Xeon).", "search for forms and paths on the learned potential PET-MAD (177 atoms): 4,793 s on 16 vCPUs (AMD EPYC).", "r²SCAN relaxations of forms, paths and saddles in the DFT code, 28 runs (176 to 177 atoms): 280 to 2,857 s each on 16 vCPUs (AMD EPYC, AMD EPYC 9755, Intel Xeon, Intel Xeon 6975P-C).", "r²SCAN single point, with a search for lower electronic states, in the DFT code, 15 runs (108 to 177 atoms): 39 to 75 s each on one H100.", "PBEsol stresses of the perfect crystal, for its lattice, in the DFT code (1 atoms): 5 s on 16 vCPUs (AMD EPYC).", "PBEsol single point, with a search for lower electronic states, in the DFT code, 8 runs (108 to 177 atoms): 26 to 34 s each on one H100.", "RPBE stresses of the perfect crystal, for its lattice, in the DFT code (1 atoms): 5 s on 16 vCPUs (AMD EPYC).", "RPBE single point, with a search for lower electronic states, in the DFT code, 8 runs (108 to 177 atoms): 23 to 57 s each on one H100.", "r²SCAN single point, with a search for lower electronic states, in the DFT code, 2 runs (108 to 176 atoms): 49 to 62 s each on one H200.", "r²SCAN relaxations of forms, paths and saddles in the DFT code, 4 runs (108 to 109 atoms): 293 to 2,140 s each on 8 vCPUs (AMD EPYC, Intel Xeon).", "PBEsol single point, with a search for lower electronic states, in the DFT code (108 atoms): 20 s on one H200.", "RPBE single point, with a search for lower electronic states, in the DFT code (108 atoms): 27 s on one H200."]}